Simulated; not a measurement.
{"series": "Interstitials at the intrinsic stacking fault on (1 1 1) in zinc-blende AlSb", "what_changes": "the guest", "about": "These values are gathered from the members' own records, and the series may have further members that aren't given here. A pair of members is compared in the methods that have both. The methods disagree on it if two put it in opposite orders, each by more than any stated margin, and it's otherwise too close to tell if one is within that margin. Signs are counted likewise. A percentage is null where the mean size is within the margin. Agreement between methods doesn't show that they're right.", "quantities": [{"quantity": "the segregation energy on the lowest site found in the fault's own layers, in eV", "methods_and_checks": [{"for": ["interstitial He, neutral"], "about": "Each energy is against a site far from the fault, and is negative where the fault binds the guest. r²SCAN relaxed a member in VASP 6.6.1, with plane waves and PAW, and any other functional is a single point on that structure, scaled to its own volume but for HSE06, which had one k-point and adds r²SCAN's change from that to its mesh. No segregation energy has been checked against a measurement. Any checks and tests that are quoted were made in another program, our DFT code, on like cells. On 33 cases in semiconductors, the two programs' segregation energies differed on average by 0.005 eV (2%) in r²SCAN and 0.004 (2%) in HSE06, and at most by 0.04 of 1.5 eV."}, {"for": ["interstitial Li, at a charge of +1", "interstitial Na, at a charge of +1", "interstitial Cu, at a charge of +1"], "about": "Each energy is against a site far from the fault, and is negative where the fault binds the guest. The fault is polar: in r²SCAN an electron's potential energy steps by +0.005 eV across it, as the height rises towards the cation face. So a positive guest lies 0.005 eV higher anywhere below the fault, until free carriers screen the step. Its energies are shifted to count from the crystal on the other side, with the repeated cell's own field taken out. Every method takes r²SCAN's step, so they agree more than they otherwise would. r²SCAN relaxed a member in VASP 6.6.1, with plane waves and PAW, and any other functional is a single point on that structure, scaled to its own volume but for HSE06, which had one k-point and adds r²SCAN's change from that to its mesh. No segregation energy has been checked against a measurement. Any checks and tests that are quoted were made in another program, our DFT code, on like cells. On 33 cases in semiconductors, the two programs' segregation energies differed on average by 0.005 eV (2%) in r²SCAN and 0.004 (2%) in HSE06, and at most by 0.04 of 1.5 eV."}], "members": [{"member": "interstitial He, neutral", "r2SCAN": -0.131, "HSE06": -0.119, "PBEsol": -0.111}, {"member": "interstitial Li, at a charge of +1", "r2SCAN": -0.012, "HSE06": -0.012, "PBEsol": -0.048}, {"member": "interstitial Na, at a charge of +1", "r2SCAN": -0.306, "HSE06": -0.295, "PBEsol": -0.298}, {"member": "interstitial Cu, at a charge of +1", "r2SCAN": -0.074, "HSE06": -0.053, "PBEsol": -0.066}], "agreement": {"margin": 0.01, "all methods": {"on_each_member's_sign": {"agree": 4, "disagree": 0}, "on_each_pair's_order": {"agree": 6, "disagree": 0}}, "HSE06 against r2SCAN": {"on_each_member's_sign": {"agree": 4, "disagree": 0}, "on_each_pair's_order": {"agree": 6, "disagree": 0}, "mean_difference": 0.011, "mean_absolute_difference_as_percent_of_the_mean_size": 8.4, "mean_absolute_difference_in_changes_between_members_as_percent_of_their_mean_size": 6.8}, "PBEsol against r2SCAN": {"on_each_member's_sign": {"agree": 4, "disagree": 0}, "on_each_pair's_order": {"agree": 6, "disagree": 0}, "mean_difference": 0.0, "mean_absolute_difference_as_percent_of_the_mean_size": 13.8, "mean_absolute_difference_in_changes_between_members_as_percent_of_their_mean_size": 17.9}}}]}